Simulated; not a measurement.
{"formula": "Hf6PdC4", "space_group": "Cmcm", "property": "orbital make-up of the electronic states", "method": {"name": "r²SCAN, with Löwdin's projections of the states", "program": "our DFT code", "known_error": "In our tests on 61 crystals, our DFT code and VASP agreed within 0.05 eV on a centre and 1 point on a share nine times in ten, but another choice of orbitals often changes a share by 10 to 60% of itself, and typically moves a centre by 0.1 eV, or by 0.3 for an early metal's d and 0.7 for a metal's p."}, "notes": ["Our DFT code projects the states on free atoms' orbitals, made orthogonal by Löwdin's method, and our own script averages over energy, so counts and shares are approximate.", "A shell's centre is the mean energy of the middle 80% of its filled states, over all its element's atoms, and its marks are the means around their 10% and 90% points. Its count includes its share of the bonds, so a formally empty shell has one too.", "Energies are from the Fermi level, and states are counted down to −12 eV, or −17 for Hf 5d and C 2p. A shell may have gaps between its marks, so its centre is a mean and needn't be a level. Weight in a distant band can pull a mark far out, and the centre too.", "Densities of states are of both spins, and are converged to about 5%, except beside narrow peaks and in dips. Those at the Fermi level are averaged over about 0.1 eV, so beside a steep edge they take in its tail.", "The rest of the states lies in shells that aren't named, such as most elements' outer s, or in no orbital, as between the atoms. Most metals' empty p shells aren't projected on, so their neighbours' counts and shares take in part of that weight.", "These states are calculated without spin–orbit coupling, which would split Hf 5d."], "structure": {"cell": {"a": 3.317, "b": 11.041, "c": 17.488}, "sites": [["Hf", "4a", 0, 0, 0], ["Hf", "4c", 0, 0.1532, 0.25], ["Hf", "8f", 0, 0.2757, 0.5779], ["Hf", "8f", 0, 0.4601, 0.1509], ["Pd", "4c", 0, 0.8369, 0.25], ["C", "8f", 0, 0.0899, 0.1215], ["C", "8f", 0, 0.3612, 0.0395]], "relaxed_in": "r²SCAN", "starting_structure": "a guess, made by putting other elements into another crystal's structure, and relaxing or resizing it with learned potentials"}, "values": {"filled_shells": {"Hf 5d": {"electrons_per_atom": 2.8, "centre_eV": null, "lower_mark_eV": null, "upper_mark_eV": -0.5}, "Pd 4d": {"electrons_per_atom": 9.1, "centre_eV": -4.09, "lower_mark_eV": -4.9, "upper_mark_eV": -2.9}, "C 2p": {"electrons_per_atom": 3.4, "centre_eV": -3.1, "lower_mark_eV": -5.1, "upper_mark_eV": -1.7}}, "states_at_the_fermi_level_per_eV_per_atom": 0.27, "mean_states_per_eV_per_atom_in_ranges_from_the_fermi_level": {"−1.5 to 0 eV": 0.38, "−0.3 to 0 eV": 0.3, "0 to 0.3 eV": 0.29, "0 to 1.5 eV": 0.3}, "shares_at_the_fermi_level_percent": {"Hf 5d": 71, "C 2p": 11, "Pd 4d": 5, "the rest": 12}, "states_at_the_fermi_level_per_eV_per_atom_of_its_element": {"Hf 5d": 0.36, "Pd 4d": 0.16, "C 2p": 0.082}}, "ground_state": {"method": "r²SCAN", "program": "our DFT code", "energy_above_hull_meV_per_atom": 2, "magnetic_order": "none"}, "notes_on_the_results": {"notes": ["Part of Hf 5d lies far down, among the s bands, which pull its lower mark down to −8.4 eV, and can pull its centre too, which comes out at −3.01 eV, so neither is given as a value.", "Within 1.5 eV of the Fermi level the density of states, per eV and atom and averaged over about 0.1 eV, is highest (0.64) at −0.55 eV. It stays above half of that from −1.18 to −0.28 eV. Within 1.5 eV of the Fermi level it is lowest (0.16) at −1.45 eV."]}, "run_times": {"this_property": ["Our DFT code, r²SCAN single point with density of states (22 atoms, 363 k-points, 1,764-point k-mesh for the density of states): 4.4 min on 16 vCPUs (Intel Xeon)."]}}